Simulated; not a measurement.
{"formula": "Fr5KH6", "space_group": "C2/m", "property": "orbital make-up of the electronic states", "method": {"name": "r²SCAN+rVV10, with Löwdin's projections of the states", "program": "our DFT code", "known_error": "In our tests on 61 crystals, our DFT code and VASP agreed within 0.05 eV on a centre and 1 point on a share nine times in ten, but another choice of orbitals often changes a share by 10 to 60% of itself, and typically moves a centre by 0.1 eV, or by 0.3 for an early metal's d and 0.7 for a metal's p."}, "notes": ["Our DFT code projects the states on free atoms' orbitals, made orthogonal by Löwdin's method, and our own script averages over energy, so counts and shares are approximate.", "A shell's centre is the mean energy of the middle 80% of its filled states, over all its element's atoms, and its marks are the means around their 10% and 90% points. Its count includes its share of the bonds, so a formally empty shell has one too.", "Energies are from the valence-band top, and states are counted down to −12 eV, or −17 for K 3p. A shell may have gaps between its marks, so its centre is a mean and needn't be a level. Weight in a distant band can pull a mark far out, and the centre too.", "The shares of the highest filled and the lowest empty state are means over any states that are degenerate with them. Those within 0.3 eV can differ, since a flatter band nearby can outweigh that state.", "The values leave out spin–orbit coupling.", "The remaining notes are on the crystal's structure and ground state.", "Nearly all the compounds of Fr from which the hull is built are copies of like elements' compounds, so a missing competing phase is likelier than usual.", "The gap in r²SCAN+rVV10 is typically 20 to 30% too narrow, by our tests."], "caution": "Some of these results are doubtful; see the notes after them.", "structure": {"cell": {"a": 7.706, "b": 13.326, "c": 7.683, "beta": 109.56}, "sites": [["Fr", "2a", 0, 0, 0], ["Fr", "4g", 0, 0.3301, 0], ["Fr", "4h", 0, 0.1664, 0.5], ["K", "2d", 0, 0.5, 0.5], ["H", "4i", 0.2709, 0, 0.7418], ["H", "8j", 0.2327, 0.3455, 0.7354]], "relaxed_in": "r²SCAN+rVV10", "starting_structure": "a guess, made by putting other elements into another crystal's structure, with its cell estimated from like compounds, by learned potentials and a fit to DFT's volumes"}, "values": {"filled_shells": {"K 3p": {"electrons_per_atom": 6.0, "centre_eV": -13.57, "lower_mark_eV": -13.6, "upper_mark_eV": -13.5}, "H 1s": {"electrons_per_atom": 1.6, "centre_eV": -0.74, "lower_mark_eV": -1.7, "upper_mark_eV": -0.3}}, "shares_within_0.3_eV_of_the_valence_band_top_percent": {"H 1s": 87, "the rest": 13}, "shares_within_0.3_eV_of_the_conduction_band_bottom_percent": {"H 1s": 3, "the rest": 97}, "shares_of_the_highest_filled_state_percent": {"H 1s": 91, "the rest": 9}, "shares_of_the_lowest_empty_state_percent": {"H 1s": 1, "the rest": 99}}, "ground_state": {"method": "r²SCAN+rVV10", "program": "our DFT code", "energy_above_hull_meV_per_atom": 13, "magnetic_order": "none"}, "notes_on_the_results": {"notes": ["The highest energy at which K 3p holds most of the states is −13.54 eV, and the next band begins 5.20 eV above that.", "The rest of the states lies in shells that aren't named, such as most elements' outer s, or in no orbital, as between the atoms. At the conduction-band bottom it is so large that the named shells are a poor description. Most metals' empty p shells aren't projected on, so their neighbours' counts and shares take in part of that weight."]}, "run_times": {"this_property": ["Our DFT code, r²SCAN+rVV10 single point with density of states (12 atoms, 4×4×4 k-mesh, 648-point k-mesh for the density of states): 54 s on 16 vCPUs (Intel Xeon)."]}}